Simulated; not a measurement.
{"formula": "AgMg4(AsO4)3", "space_group": "I-42d", "property": "elastic stiffness", "method": {"name": "r²SCAN, from the stresses under strains of about 1% with the atoms relaxed, at 0 K", "program": "dft", "known_error": "In our tests of r²SCAN on semiconductors and insulators without moments, the bulk modulus was typically 6% from the measured one (167 crystals), and the shear modulus 4%, mostly too high (57)."}, "notes": ["The constants are the independent ones, in Voigt's notation, with x along a and y in the plane of a and b.", "The first three moduli are a polycrystal's, as Hill's means of Reuss's and Voigt's bounds, and they give the sound speeds and the Debye temperature. The hydrostatic bulk modulus is a single crystal's, in the limit of zero pressure. The minimum conductivity is Cahill's estimate of what vibrations alone would carry in the same solid fully disordered, at high temperature, and isn't the crystal's.", "An elastically stable crystal can still have unstable vibrations.", "The remaining notes are on the crystal's structure and ground state.", "r²SCAN puts Cu's and Ag's filled d levels too high, so such a compound's gap is typically 0.8 to 1.5 eV too narrow, and can close."], "values": {"bulk_modulus_GPa": 126, "shear_modulus_GPa": 61.7, "young_modulus_GPa": 159, "poisson_ratio": 0.29, "elastically_stable": true, "elastic_constants_GPa": {"C11": 220, "C12": 84.0, "C13": 94.1, "C33": 159, "C44": 72.4, "C66": 62.6}, "density_g_per_cm3": 4.57, "hydrostatic_bulk_modulus_GPa": 125, "bulk_modulus_bounds_GPa": [125, 127], "shear_modulus_bounds_GPa": [60.1, 63.3], "universal_anisotropy_index": 0.28, "bulk_over_shear_modulus": 2.04, "young_moduli_along_x_y_z_GPa": [160, 160, 100], "linear_compressibilities_along_x_y_z_per_TPa": [2.11, 2.11, 3.8], "longitudinal_sound_speed_km_per_s": 6.75, "transverse_sound_speed_km_per_s": 3.67, "mean_sound_speed_km_per_s": 4.1, "debye_temperature_K": 544, "minimum_lattice_thermal_conductivity_W_per_m_K": 1.6}, "structure": {"cell": {"a": 6.813, "c": 19.459}, "sites": [["Ag", "4a", 0, 0, 0], ["Mg", "8c", 0, 0, 0.2704], ["Mg", "8d", 0.2583, 0.25, 0.125], ["As", "4b", 0, 0, 0.5], ["As", "8d", 0.841, 0.25, 0.125], ["O", "16e", 0.0055, 0.1977, 0.1887], ["O", "16e", 0.0479, 0.2162, 0.3503], ["O", "16e", 0.0617, 0.2064, 0.5432]], "relaxed_in": "r²SCAN", "starting_structure": "a guess, made by putting other elements into another crystal's structure, and relaxing or resizing it with learned potentials"}, "ground_state": {"method": "r²SCAN", "program": "dft", "energy_above_hull_meV_per_atom": 0, "magnetic_order": "none"}, "run_times": {"this_property": ["r²SCAN relaxation in a fixed cell for the elastic constants, 5 runs (40 atoms, 36 k-points): from 9 s (1 step) to 57 s (5 steps) on 16 vCPUs, summing to 2.6 min."]}}